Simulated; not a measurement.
{"formula": "RbRaAsS4", "space_group": "P2_1/m", "property": "orbital make-up of the electronic states", "method": {"name": "r²SCAN+rVV10, with Löwdin's projections of the states", "program": "our DFT code", "known_error": "In our tests on 61 crystals, our DFT code and VASP agreed within 0.05 eV on a centre and 1 point on a share nine times in ten, but another choice of orbitals often changes a share by 10 to 60% of itself, and typically moves a centre by 0.1 eV, or by 0.3 for an early metal's d and 0.7 for a metal's p."}, "notes": ["Our DFT code projects the states on free atoms' orbitals, made orthogonal by Löwdin's method, and our own script averages over energy, so counts and shares are approximate.", "A shell's centre is the mean energy of the middle 80% of its filled states, over all its element's atoms, and its marks are the means around their 10% and 90% points. Its count includes its share of the bonds, so a formally empty shell has one too.", "Energies are from the valence-band top, and states are counted down to −17 eV. A shell may have gaps between its marks, so its centre is a mean and needn't be a level. Weight in a distant band can pull a mark far out, and the centre too.", "The shares of the highest filled and the lowest empty state are means over any states that are degenerate with them. Those within 0.3 eV can differ, since a flatter band nearby can outweigh that state.", "The rest of the states lies in shells that aren't named, such as most elements' outer s, or in no orbital, as between the atoms. Most metals' empty p shells aren't projected on, so their neighbours' counts and shares take in part of that weight.", "The empty d shell of Ra is projected on for the shares, and not for the counts.", "The d shell of Ra is wide enough to take in part of the neighbours' states, so its weight in the filled states can be too high.", "These states are calculated without spin–orbit coupling, which would split Rb 4p.", "The remaining notes are on the crystal's structure and ground state.", "Nearly all the compounds of Ra from which the hull is built are copies of like elements' compounds, so a missing competing phase is likelier than usual.", "The gap in r²SCAN+rVV10 is typically 20 to 30% too narrow, by our tests."], "structure": {"cell": {"a": 6.85, "b": 6.9, "c": 9.375, "beta": 107.66}, "sites": [["Rb", "2e", 0.193, 0.25, 0.4222], ["Ra", "2e", 0.279, 0.25, 0.9633], ["As", "2e", 0.6807, 0.25, 0.7802], ["S", "2e", 0.827, 0.25, 0.0255], ["S", "2e", 0.9008, 0.25, 0.6582], ["S", "4f", 0.486, 0.5027, 0.7308]], "relaxed_in": "r²SCAN+rVV10", "starting_structure": "a guess, made by putting other elements into another crystal's structure, with its cell estimated from like compounds, by learned potentials and a fit to DFT's volumes"}, "values": {"filled_shells": {"Rb 4p": {"electrons_per_atom": 6.0, "centre_eV": -9.96, "lower_mark_eV": -10.1, "upper_mark_eV": -9.9}, "As 4s": {"electrons_per_atom": 1.4, "centre_eV": -12.78, "lower_mark_eV": -15.2, "upper_mark_eV": -7.8}, "As 4p": {"electrons_per_atom": 2.8, "centre_eV": null, "lower_mark_eV": null, "upper_mark_eV": -3.8}, "S 3p": {"electrons_per_atom": 4.8, "centre_eV": -1.61, "lower_mark_eV": -4.8, "upper_mark_eV": -0.4}}, "shares_within_0.3_eV_of_the_valence_band_top_percent": {"S 3p": 95, "Ra 6d": 2, "the rest": 2}, "shares_within_0.3_eV_of_the_conduction_band_bottom_percent": {"S 3p": 54, "As 4s": 27, "Ra 6d": 6, "As 4p": 1, "the rest": 13}, "shares_of_the_highest_filled_state_percent": {"S 3p": 97, "the rest": 2}, "shares_of_the_lowest_empty_state_percent": {"S 3p": 52, "As 4s": 29, "Ra 6d": 8, "the rest": 11}}, "ground_state": {"method": "r²SCAN+rVV10", "program": "our DFT code", "energy_above_hull_meV_per_atom": 0, "magnetic_order": "none"}, "notes_on_the_results": {"notes": ["Part of As 4p lies far down, among the s bands, which pull its lower mark down to −12.2 eV, and can pull its centre too, which comes out at −6.62 eV, so neither is given as a value.", "The highest energy at which Rb 4p holds most of the states is −9.84 eV, with no empty range between that and the next filled states."]}, "run_times": {"this_property": ["Our DFT code, r²SCAN+rVV10 single point with density of states, 2 runs (14 atoms, 48 k-points, 504-point k-mesh for the density of states): 74 to 79 s each on 16 vCPUs.", "Of these, the runs added for the analysis of the shells (methods run: r²SCAN+rVV10) used 20 vCPU-minutes.", "Of these, the runs added for the analysis of the band edges (methods run: r²SCAN+rVV10) used 21 vCPU-minutes.", "A calculation may also rest on runs that weren't added for it."]}}